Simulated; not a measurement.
{"material": "Cmcm BaZnOS(010) on Fddd RuAl₂(001)", "family": "junctions of semiconductors and insulators", "design": {"substrate": "RuAl2", "film": "BaZnOS", "fit": 1}, "method": "One abrupt interface between two stoichiometric slabs in vacuum, at 0 K, with the film strained to the substrate. Indices are on the axes of each space group's standard setting. Each crystal was relaxed beforehand in r²SCAN+rVV10 in VASP. The learned potential PET-MAD ranked its faces and endings, and with D3 chose the arrangement, and but for magnetic metals and some other magnets set the film's thinning and inner displacements and each slab's far face, which DFT holds as they are. r²SCAN+rVV10 in our DFT code (PAW, 480 eV, dipole correction) relaxed up to 6 Å on each side of the interface, and the same atoms of each slab alone, for up to three pairs of endings. The values are those of the pair with the highest work of separation less the cost of its two cuts, which is the potential's less what the bare slabs gain in DFT. Band edges are those of the unstrained bulk crystals in HSE06, plus any spin–orbit shift from r²SCAN in VASP, lined up by the atoms' potentials in each slab's middle, and followed to the interface along any field there.", "check_against_measurements": {"summary": "The valence offsets were compared with published measurements on 103 pairs, whatever face was measured, and the conduction offsets on 40, many of them derived from measured gaps. They were 0.91 and 0.93 eV off (root mean square). Half of the valence offsets were within 0.38 eV, but 19 missed by over 1 eV, and the worst by 3.9 eV. Sorted afterwards, those with a face that is said to be made neutral by a partly filled plane, or with a warning of a field, did no better than predicting no change, and those with a gap of over 6 eV were about 1.2 eV off. The work and the dipole are unchecked. About a fifth of the library was added after this comparison: most of its magnets, ordered alloys and semimetals, every crystal of over 24 atoms, and those with Pr, Nd or a noble gas.", "properties": {"valence offset": {"bar": "missed, with a mean error in a change of 0.92 eV, against a bar of 0.35 and 1.76 for predicting no change", "least_change_taken_as_resolved": "0.95 eV"}, "conduction offset": {"bar": "missed, with a mean error in a change of 0.70 eV, against a bar of 0.35 and 1.42 for predicting no change", "least_change_taken_as_resolved": "0.95 eV"}}}, "known_limit": "Our DFT code often warns that a k-mesh, which is shifted off Γ, lacks the crystal's symmetry. For 107 bulk crystals with that warning, the HSE06 gaps were within 0.1 eV of VASP's. Its effect on the slabs is untested.", "warnings": ["Nothing tests how far the two crystals would react in time, or whether this interface could be grown. Other faces, endings or oxygen contents can give very different values."], "caution": "Some of these results are doubtful; see the notes after them.", "substrate": {"formula": "RuAl2", "space_group": "Fddd", "lattice_lengths_A": [4.699, 7.963, 8.772], "face": "(001)", "cells_in_the_ending": 1, "outer_planes_before_relaxing": "RuAl₂, RuAl₂ at 2.2 Å", "on_the_relaxed_bare_face": "each element's outermost atom lies at a depth of 0.0 Å for Al and 0.1 Å for Ru", "hse06_gap_eV": 0.59, "r2scan_rvv10_gap_without_spin_orbit_coupling_eV": 0.18, "spin_orbit_coupling_included": true, "bare_ionisation_energy_eV": 4.4, "bare_electron_affinity_eV": 3.8}, "film": {"formula": "BaZnOS", "space_group": "Cmcm", "lattice_lengths_A": [3.932, 12.838, 6.094], "face": "(010)", "cells_in_the_ending": 1, "outer_planes_before_relaxing": "S, BaZn at 1.2 Å, O₂ at 2.5 Å", "on_the_relaxed_bare_face": "each element's outermost atom lies at a depth of 0.0 Å for S, 1.2 Å for Zn, 1.2 Å for Ba and 2.5 Å for O", "note": "The lattice lengths are the unstrained crystal's, and the bare levels the strained film's.", "hse06_gap_eV": 3.38, "r2scan_rvv10_gap_without_spin_orbit_coupling_eV": 2.62, "spin_orbit_coupling_included": true, "bare_ionisation_energy_eV": 6.34, "bare_electron_affinity_eV": 2.96}, "fit": "4 cells of BaZnOS(010) on 5 of RuAl₂(001), with [100] along [010], in 93.5 Å² and 261 atoms; the film is strained by +1.2% and −3.6% in the plane and +0.5% along its normal", "values": {"valence_offset_eV": -3.0, "conduction_offset_eV": -0.21, "work_of_separation_J_per_m2": 0.97, "shortest_distance_across_A": 2.42, "interface_dipole_eV": -1.05, "alignment": "staggered (type II), with the lower conduction edge in BaZnOS and the higher valence edge in RuAl₂"}, "standard_errors": {"valence_offset_eV": 0.2, "conduction_offset_eV": 0.2, "interface_dipole_eV": 0.2}, "definitions": {"valence_offset_eV": "The film's valence edge less the substrate's.", "conduction_offset_eV": "The film's conduction edge less the substrate's.", "work_of_separation_J_per_m2": "The energy to part the interface into two relaxed slabs, with the film still strained.", "shortest_distance_across_A": "The shortest distance between an atom of the substrate and one of the film.", "interface_dipole_eV": "How far joining raises the film's levels against the substrate's, from where a common vacuum level puts them.", "standard_errors": "Rough allowances for tied endings, a field in a slab, charge in r²SCAN's bands or a semimetal's gap on the k-mesh. They aren't statistical, and leave out the method's own error."}, "search": ["the learned potential PET-MAD, with D3's dispersion, relaxed 32 placings, and has a work of separation of 0.95 J/m² for this one", "RuAl₂ ends, before relaxing and in one cell of its face, in RuAl₂, RuAl₂ at 2.2 Å", "BaZnOS ends, before relaxing and in one cell of its face, in S, BaZn at 1.2 Å, O₂ at 2.5 Å"], "other_endings": [], "bonding": "shortest distance across 2.42 Å (S–Ru, the film's atom first); contacts within 1.17 times their covalent radii and 0.7 Å of both atoms' shortest: S–Ru 4.3 per nm² at 2.42–2.58 Å, Ba–Ru 1.1 per nm² at 3.35 Å, Ba–Al 5.3 per nm² at 3.57–3.91 Å", "structure": {"cell_A": [[6.857, 4.047, 0.0], [-9.4, 8.094, 0.0], [0.0, 0.0, 56.0]], "symbols": "Ru Al Al Ru Al Al Ru Al Al Ru Al Al Ru Al Al Ru Al Al Ru Al Al Ru Al Al Ru Al Al Ru Al Al Ru Al Al Ru Al Al Ru Al Al Ru Al Al Ru Al Al Ru Al Al Ru Al Al Ru Al Al Ru Al Al Ru Al Al Ru Al Al Ru Al Al Ru Al Al Ru Al Al Ru Al Al Ru Al Al Ru Al Al Ru Al Al Ru Al Al Ru Al Al Ru Al Al Ru Al Al Ru Al Al Ru Al Al Ru Al Al Ru Al Al Ru Al Al Ru Al Al Ru Al Al Ru Al Al Ru Al Al Ru Al Al Ru Al Al Ru Al Al Ru Al Al Ru Al Al Ru Al Al Ru Al Al Ru Al Al Ru Al Al Ru Al Al Ru Al Al Ru Al Al Ru Al Al Ru Al Al S Ba Zn O O Zn Ba S S Ba Zn O O Zn Ba S S Ba Zn O O Zn Ba S S Ba Zn O O Zn Ba S S Ba Zn O O Zn Ba S S Ba Zn O O Zn Ba S S Ba Zn O O Zn Ba S S Ba Zn O O Zn Ba S S Ba Zn O O Zn Ba S S Ba Zn O O Zn Ba S S Ba Zn O O Zn Ba S S Ba Zn O O Zn Ba S", "substrate_atoms": 165, "positions_from_the_learned_potential_A": [[-3.66, 10.11, 7.16], [-1.29, 8.75, 6.96], [-8.27, 7.43, 6.96], [-4.78, 8.09, 9.31], [-2.52, 9.42, 9.23], [-7.05, 6.77, 9.23], [-2.47, 8.09, 11.46], [-2.49, 10.8, 11.44], [-0.21, 9.43, 11.44], [-1.35, 10.12, 13.63], [-5.95, 7.4, 13.63], [-3.61, 8.79, 13.63], [-3.66, 10.12, 15.82], [-1.29, 8.79, 15.82], [-8.26, 7.4, 15.82], [-4.78, 8.09, 18.01], [-2.52, 9.43, 18.01], [-7.03, 6.76, 18.01], [-2.47, 8.09, 20.2], [-2.49, 10.81, 20.2], [-0.21, 9.43, 20.2], [-1.35, 10.12, 22.4], [-5.95, 7.4, 22.4], [-3.61, 8.79, 22.4], [-3.66, 10.11, 24.57], [-1.3, 8.79, 24.59], [-8.25, 7.4, 24.58], [-4.77, 8.09, 26.77], [-2.52, 9.45, 26.81], [-7.03, 6.76, 26.79], [-2.46, 8.14, 28.97], [-2.56, 10.89, 28.99], [-0.18, 9.4, 29.0], [-1.27, 6.07, 7.16], [1.1, 4.7, 6.96], [0.98, 7.43, 6.96], [-2.39, 4.04, 9.31], [-0.13, 5.37, 9.23], [2.2, 6.77, 9.23], [-0.08, 4.04, 11.46], [-0.1, 6.76, 11.44], [2.18, 5.38, 11.44], [1.04, 6.07, 13.63], [-3.56, 3.36, 13.63], [-1.22, 4.74, 13.63], [-1.27, 6.07, 15.82], [1.09, 4.74, 15.82], [0.99, 7.4, 15.82], [-2.39, 4.05, 18.01], [-0.13, 5.38, 18.01], [2.21, 6.76, 18.01], [-0.08, 4.05, 20.2], [-0.1, 6.76, 20.2], [2.18, 5.38, 20.2], [1.04, 6.07, 22.4], [-3.56, 3.36, 22.4], [-1.22, 4.74, 22.4], [-1.28, 6.08, 24.58], [1.08, 4.74, 24.58], [0.99, 7.4, 24.59], [-2.39, 4.06, 26.76], [-0.14, 5.39, 26.79], [2.21, 6.75, 26.81], [-0.08, 4.07, 28.95], [-0.14, 6.8, 29.0], [2.24, 5.3, 29.0], [-5.89, 6.07, 7.16], [-3.53, 4.7, 6.96], [-3.65, 7.43, 6.96], [-0.16, 8.09, 9.31], [-4.75, 5.37, 9.23], [-2.42, 6.77, 9.23], [2.16, 8.09, 11.46], [-4.72, 6.76, 11.44], [-2.45, 5.38, 11.44], [-3.58, 6.07, 13.63], [-1.33, 7.4, 13.63], [1.02, 8.79, 13.63], [-5.89, 6.07, 15.82], [-3.53, 4.74, 15.82], [-3.64, 7.4, 15.82], [-0.15, 8.09, 18.01], [-4.75, 5.38, 18.01], [-2.41, 6.76, 18.01], [-4.7, 4.05, 20.2], [-4.72, 6.76, 20.2], [-2.44, 5.38, 20.2], [-3.58, 6.07, 22.4], [-1.33, 7.4, 22.4], [1.02, 8.79, 22.4], [-5.89, 6.07, 24.58], [-3.53, 4.74, 24.59], [-3.64, 7.4, 24.59], [-0.15, 8.1, 26.76], [-4.76, 5.37, 26.78], [-2.42, 6.78, 26.78], [2.15, 8.06, 28.96], [-4.73, 6.77, 28.98], [-2.44, 5.38, 28.98], [1.12, 2.02, 7.16], [-5.91, 8.75, 6.96], [3.36, 3.39, 6.96], [-2.54, 12.14, 9.31], [-7.14, 9.42, 9.23], [4.59, 2.72, 9.23], [-7.09, 8.09, 11.46], [2.29, 2.71, 11.44], [-4.83, 9.43, 11.44], [3.43, 2.02, 13.63], [5.69, 3.36, 13.63], [1.17, 0.69, 13.63], [1.12, 2.02, 15.82], [-5.92, 8.79, 15.82], [3.37, 3.36, 15.82], [0.0, 0.0, 18.01], [2.26, 1.33, 18.01], [4.6, 2.72, 18.01], [-7.09, 8.09, 20.2], [2.29, 2.72, 20.2], [-4.83, 9.43, 20.2], [3.43, 2.02, 22.4], [5.69, 3.36, 22.4], [1.17, 0.69, 22.4], [1.12, 2.02, 24.56], [-5.91, 8.79, 24.59], [3.36, 3.36, 24.57], [-9.37, 8.11, 26.72], [2.25, 1.35, 26.77], [-4.79, 10.81, 26.74], [-7.09, 8.07, 28.95], [2.27, 2.75, 28.98], [-4.87, 9.48, 28.98], [3.35, 6.07, 7.16], [5.72, 4.7, 6.96], [-1.26, 3.39, 6.96], [2.23, 4.04, 9.31], [4.49, 5.37, 9.23], [-0.04, 2.72, 9.23], [4.54, 4.04, 11.46], [-2.33, 2.71, 11.44], [-0.06, 1.33, 11.44], [-1.19, 2.02, 13.63], [1.06, 3.36, 13.63], [3.41, 4.74, 13.63], [3.35, 6.07, 15.82], [5.72, 4.74, 15.82], [-1.25, 3.36, 15.82], [2.23, 4.05, 18.01], [4.49, 5.38, 18.01], [-0.02, 2.72, 18.01], [4.55, 4.05, 20.2], [-2.33, 2.72, 20.2], [-0.05, 1.33, 20.2], [-1.19, 2.02, 22.4], [1.06, 3.36, 22.4], [3.41, 4.74, 22.4], [3.34, 6.08, 24.57], [5.73, 4.74, 24.57], [-1.26, 3.36, 24.59], [2.21, 4.04, 26.72], [4.48, 5.39, 26.73], [-0.02, 2.71, 26.77], [4.54, 4.05, 28.78], [-2.31, 2.67, 28.97], [-0.05, 1.31, 28.98], [4.52, 4.05, 49.04], [-3.38, 9.61, 47.83], [-0.62, 1.01, 47.87], [-2.41, 11.87, 46.55], [-1.38, 2.29, 46.55], [-5.1, 8.6, 45.22], [4.52, 4.05, 45.21], [-3.39, 9.61, 44.04], [-0.62, 1.01, 42.6], [-1.67, 10.62, 41.45], [4.52, 4.04, 41.4], [-4.13, 10.87, 40.1], [3.78, 5.31, 40.09], [-3.39, 9.61, 38.8], [2.81, 3.03, 38.74], [-1.67, 10.62, 37.59], [4.52, 4.04, 36.18], [-3.4, 9.62, 35.06], [-0.69, 0.97, 34.88], [-2.52, 11.83, 33.56], [-1.45, 2.2, 33.55], [-5.06, 8.57, 32.38], [4.53, 4.04, 32.03], [-3.25, 9.31, 31.06], [-1.89, 7.08, 49.04], [-0.4, 4.55, 47.83], [-0.18, 8.09, 47.87], [0.57, 6.81, 46.55], [-0.94, 9.37, 46.55], [-2.12, 3.54, 45.22], [-1.89, 7.08, 45.21], [-0.4, 4.55, 44.04], [-0.18, 8.09, 42.6], [1.32, 5.56, 41.45], [-1.89, 7.08, 41.4], [-1.15, 5.81, 40.1], [-2.64, 8.34, 40.09], [-0.4, 4.55, 38.8], [-3.61, 6.07, 38.74], [1.31, 5.56, 37.59], [-1.88, 7.07, 36.19], [-0.39, 4.55, 35.05], [-0.18, 8.09, 35.01], [0.58, 6.83, 33.71], [-0.94, 9.34, 33.69], [-2.16, 3.56, 32.38], [-1.86, 7.03, 32.42], [-0.4, 4.55, 31.27], [1.09, 2.02, 49.04], [-6.81, 7.59, 47.83], [2.8, 3.03, 47.87], [-5.84, 9.84, 46.55], [2.05, 4.32, 46.55], [-1.67, 10.62, 45.22], [1.1, 2.03, 45.21], [-6.82, 7.59, 44.04], [2.81, 3.03, 42.6], [-5.1, 8.6, 41.45], [1.09, 2.02, 41.4], [-7.56, 8.84, 40.1], [0.35, 3.28, 40.09], [-6.81, 7.59, 38.8], [-0.62, 1.01, 38.74], [-5.1, 8.6, 37.59], [1.09, 2.02, 36.02], [-6.82, 7.59, 35.05], [2.87, 3.07, 34.88], [-5.76, 9.93, 33.56], [2.17, 4.34, 33.55], [-1.69, 10.56, 32.36], [1.09, 2.03, 32.3], [-6.82, 7.6, 31.28], [-5.32, 5.06, 49.04], [3.03, 6.57, 47.83], [-3.61, 6.07, 47.87], [-2.85, 4.78, 46.55], [-4.37, 7.35, 46.55], [1.31, 5.56, 45.22], [-5.32, 5.06, 45.21], [3.03, 6.57, 44.04], [-3.61, 6.07, 42.6], [-2.11, 3.54, 41.45], [-5.32, 5.06, 41.4], [2.28, 7.83, 40.1], [-6.07, 6.32, 40.09], [3.03, 6.57, 38.8], [-0.18, 8.09, 38.74], [-2.12, 3.54, 37.59], [-5.33, 5.06, 36.19], [3.04, 6.56, 35.06], [-3.61, 6.07, 35.02], [-2.86, 4.79, 33.72], [-4.35, 7.33, 33.72], [1.33, 5.62, 32.36], [-5.35, 5.11, 32.42], [2.89, 6.87, 31.07]], "relaxed_positions_A": [[-3.66, 10.11, 7.16], [-1.29, 8.75, 6.96], [-8.27, 7.43, 6.96], [-4.78, 8.09, 9.31], [-2.52, 9.42, 9.23], [-7.05, 6.77, 9.23], [-2.47, 8.09, 11.46], [-2.49, 10.8, 11.44], [-0.21, 9.43, 11.44], [-1.35, 10.12, 13.63], [-5.95, 7.4, 13.63], [-3.61, 8.79, 13.63], [-3.66, 10.12, 15.82], [-1.29, 8.79, 15.82], [-8.26, 7.4, 15.82], [-4.78, 8.09, 18.01], [-2.52, 9.43, 18.01], [-7.03, 6.76, 18.01], [-2.47, 8.09, 20.2], [-2.49, 10.81, 20.2], [-0.21, 9.43, 20.2], [-1.35, 10.12, 22.4], [-5.95, 7.4, 22.4], [-3.61, 8.79, 22.4], [-3.65, 10.11, 24.59], [-1.29, 8.78, 24.6], [-8.24, 7.4, 24.58], [-4.77, 8.08, 26.79], [-2.52, 9.44, 26.81], [-7.03, 6.76, 26.79], [-2.46, 8.16, 29.02], [-2.55, 10.88, 28.98], [-0.16, 9.39, 29.02], [-1.27, 6.07, 7.16], [1.1, 4.7, 6.96], [0.98, 7.43, 6.96], [-2.39, 4.04, 9.31], [-0.13, 5.37, 9.23], [2.2, 6.77, 9.23], [-0.08, 4.04, 11.46], [-0.1, 6.76, 11.44], [2.18, 5.38, 11.44], [1.04, 6.07, 13.63], [-3.56, 3.36, 13.63], [-1.22, 4.74, 13.63], [-1.27, 6.07, 15.82], [1.09, 4.74, 15.82], [0.99, 7.4, 15.82], [-2.39, 4.05, 18.01], [-0.13, 5.38, 18.01], [2.21, 6.76, 18.01], [-0.08, 4.05, 20.2], [-0.1, 6.76, 20.2], [2.18, 5.38, 20.2], [1.04, 6.07, 22.4], [-3.56, 3.36, 22.4], [-1.22, 4.74, 22.4], [-1.28, 6.08, 24.6], [1.08, 4.74, 24.58], [0.99, 7.4, 24.6], [-2.4, 4.06, 26.79], [-0.13, 5.38, 26.79], [2.21, 6.75, 26.81], [-0.08, 4.08, 28.97], [-0.15, 6.8, 29.02], [2.25, 5.31, 28.99], [-5.89, 6.07, 7.16], [-3.53, 4.7, 6.96], [-3.65, 7.43, 6.96], [-0.16, 8.09, 9.31], [-4.75, 5.37, 9.23], [-2.42, 6.77, 9.23], [2.16, 8.09, 11.46], [-4.72, 6.76, 11.44], [-2.45, 5.38, 11.44], [-3.58, 6.07, 13.63], [-1.33, 7.4, 13.63], [1.02, 8.79, 13.63], [-5.89, 6.07, 15.82], [-3.53, 4.74, 15.82], [-3.64, 7.4, 15.82], [-0.15, 8.09, 18.01], [-4.75, 5.38, 18.01], [-2.41, 6.76, 18.01], [-4.7, 4.05, 20.2], [-4.72, 6.76, 20.2], [-2.44, 5.38, 20.2], [-3.58, 6.07, 22.4], [-1.33, 7.4, 22.4], [1.02, 8.79, 22.4], [-5.89, 6.07, 24.6], [-3.53, 4.74, 24.59], [-3.63, 7.4, 24.59], [-0.15, 8.1, 26.8], [-4.75, 5.37, 26.8], [-2.42, 6.78, 26.8], [2.16, 8.03, 29.02], [-4.72, 6.77, 29.0], [-2.44, 5.38, 29.01], [1.12, 2.02, 7.16], [-5.91, 8.75, 6.96], [3.36, 3.39, 6.96], [-2.54, 12.14, 9.31], [-7.14, 9.42, 9.23], [4.59, 2.72, 9.23], [-7.09, 8.09, 11.46], [2.29, 2.71, 11.44], [-4.83, 9.43, 11.44], [3.43, 2.02, 13.63], [5.69, 3.36, 13.63], [1.17, 0.69, 13.63], [1.12, 2.02, 15.82], [-5.92, 8.79, 15.82], [3.37, 3.36, 15.82], [0.0, 0.0, 18.01], [2.26, 1.33, 18.01], [4.6, 2.72, 18.01], [-7.09, 8.09, 20.2], [2.29, 2.72, 20.2], [-4.83, 9.43, 20.2], [3.43, 2.02, 22.4], [5.69, 3.36, 22.4], [1.17, 0.69, 22.4], [1.12, 2.02, 24.57], [-5.91, 8.79, 24.59], [3.36, 3.36, 24.58], [-9.37, 8.11, 26.74], [2.26, 1.36, 26.79], [-4.79, 10.82, 26.74], [-7.08, 8.07, 28.97], [2.28, 2.77, 29.02], [-4.87, 9.48, 28.96], [3.35, 6.07, 7.16], [5.72, 4.7, 6.96], [-1.26, 3.39, 6.96], [2.23, 4.04, 9.31], [4.49, 5.37, 9.23], [-0.04, 2.72, 9.23], [4.54, 4.04, 11.46], [-2.33, 2.71, 11.44], [-0.06, 1.33, 11.44], [-1.19, 2.02, 13.63], [1.06, 3.36, 13.63], [3.41, 4.74, 13.63], [3.35, 6.07, 15.82], [5.72, 4.74, 15.82], [-1.25, 3.36, 15.82], [2.23, 4.05, 18.01], [4.49, 5.38, 18.01], [-0.02, 2.72, 18.01], [4.55, 4.05, 20.2], [-2.33, 2.72, 20.2], [-0.05, 1.33, 20.2], [-1.19, 2.02, 22.4], [1.06, 3.36, 22.4], [3.41, 4.74, 22.4], [3.34, 6.08, 24.59], [5.73, 4.74, 24.57], [-1.25, 3.35, 24.59], [2.2, 4.04, 26.75], [4.49, 5.37, 26.74], [-0.02, 2.7, 26.79], [4.55, 4.05, 28.82], [-2.29, 2.67, 28.95], [-0.04, 1.28, 29.02], [4.52, 4.04, 49.11], [-3.39, 9.6, 47.9], [-0.63, 1.0, 47.94], [-2.41, 11.86, 46.62], [-1.39, 2.29, 46.62], [-5.1, 8.59, 45.3], [4.52, 4.04, 45.29], [-3.39, 9.6, 44.11], [-0.63, 1.0, 42.68], [-1.67, 10.61, 41.53], [4.52, 4.04, 41.47], [-4.14, 10.86, 40.17], [3.77, 5.3, 40.17], [-3.39, 9.6, 38.87], [2.8, 3.03, 38.81], [-1.68, 10.62, 37.66], [4.52, 4.04, 36.24], [-3.39, 9.61, 35.1], [-0.67, 0.97, 34.95], [-2.49, 11.85, 33.65], [-1.43, 2.22, 33.65], [-5.06, 8.57, 32.45], [4.52, 4.04, 32.17], [-3.25, 9.33, 31.18], [-1.9, 7.07, 49.11], [-0.4, 4.54, 47.9], [-0.18, 8.09, 47.94], [0.57, 6.8, 46.62], [-0.94, 9.37, 46.62], [-2.12, 3.53, 45.3], [-1.89, 7.08, 45.29], [-0.4, 4.54, 44.11], [-0.18, 8.09, 42.68], [1.31, 5.56, 41.53], [-1.9, 7.07, 41.47], [-1.15, 5.8, 40.17], [-2.64, 8.34, 40.17], [-0.4, 4.54, 38.87], [-3.61, 6.06, 38.81], [1.31, 5.56, 37.66], [-1.89, 7.07, 36.27], [-0.4, 4.54, 35.08], [-0.18, 8.09, 35.08], [0.56, 6.82, 33.78], [-0.93, 9.35, 33.78], [-2.16, 3.55, 32.44], [-1.86, 7.02, 32.49], [-0.42, 4.56, 31.32], [1.09, 2.02, 49.11], [-6.82, 7.58, 47.9], [2.8, 3.03, 47.94], [-5.84, 9.84, 46.62], [2.04, 4.31, 46.62], [-1.68, 10.62, 45.3], [1.09, 2.02, 45.29], [-6.82, 7.58, 44.11], [2.8, 3.03, 42.68], [-5.1, 8.59, 41.53], [1.09, 2.01, 41.47], [-7.56, 8.84, 40.17], [0.34, 3.28, 40.17], [-6.82, 7.58, 38.87], [-0.62, 1.0, 38.81], [-5.1, 8.59, 37.66], [1.09, 2.02, 36.12], [-6.83, 7.59, 35.08], [2.85, 3.06, 34.95], [-5.79, 9.91, 33.64], [2.13, 4.32, 33.65], [-1.69, 10.57, 32.43], [1.09, 2.02, 32.33], [-6.81, 7.57, 31.33], [-5.33, 5.05, 49.11], [3.03, 6.57, 47.9], [-3.61, 6.06, 47.94], [-2.86, 4.78, 46.62], [-4.37, 7.34, 46.62], [1.31, 5.56, 45.3], [-5.32, 5.05, 45.29], [3.02, 6.57, 44.11], [-3.61, 6.06, 42.68], [-2.12, 3.53, 41.53], [-5.33, 5.05, 41.47], [2.28, 7.83, 40.17], [-6.07, 6.31, 40.17], [3.03, 6.57, 38.87], [-0.18, 8.09, 38.81], [-2.12, 3.53, 37.66], [-5.33, 5.06, 36.27], [3.03, 6.56, 35.09], [-3.61, 6.06, 35.09], [-2.86, 4.8, 33.8], [-4.36, 7.33, 33.8], [1.32, 5.6, 32.43], [-5.36, 5.1, 32.48], [2.88, 6.83, 31.19]], "largest_force_eV_per_A": 0.074}, "notes_on_the_results": {"warnings": ["The slab of RuAl₂ carries a field, by which its levels are put 0.18 eV lower at the interface than in its middle. The values are less sure for that.", "Alone, the slab of RuAl₂ has states deep in its gap, as a face that isn't fully reconstructed does. Its bare levels, the dipole and the work may therefore be far from a real surface's, and so may the line-up where the crystals hardly bond.", "In r²SCAN's narrower gaps the two crystals' bands overlap, so charge that passes between them may make the offsets too small."]}, "run_times": ["structure search with the learned potential PET-MAD and D3 (261 atoms): 419 s on 16 vCPUs (AMD EPYC).", "r²SCAN+rVV10 potentials and edges of a bulk crystal in our DFT code, 2 runs (6 to 8 atoms): 6 to 7 s each on 16 vCPUs (AMD EPYC, Intel Xeon).", "HSE06 band edges of a bulk crystal in our DFT code, 2 runs (6 to 8 atoms): 10 to 12 s each on 16 vCPUs (AMD EPYC, Intel Xeon).", "r²SCAN+rVV10 relaxation of a slab in our DFT code, 3 runs (96 to 261 atoms): 110 to 779 s each on 16 vCPUs (Intel Xeon).", "r²SCAN+rVV10 single point of a slab in our DFT code, 3 runs (96 to 261 atoms): 70 to 605 s each on 16 vCPUs (Intel Xeon)."]}